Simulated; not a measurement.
{"formula": "AgTaSe3", "space_group": "Cmcm", "property": "plasma frequency and Fermi velocity", "method": {"name": "r²SCAN", "program": "The DFT code and BoltzTraP2 26.3.1", "known_error": "In our tests on 28 metals, its plasma frequencies missed the measured ones by 13% in the median and were mostly too high, most of all in the magnets Fe and FeSn, at 1.7 and 2.6 times the measured."}, "notes": ["BoltzTraP2 interpolated the bands from 430 irreducible k-points. The sums over the Fermi surface are at 300 K, without spin–orbit coupling. The plasma frequency is Drude's, unscreened. All electrons are taken to have one mean free path λ, which isn't calculated. Correlations that make electrons heavier are left out.", "The remaining notes are on the crystal's structure and ground state.", "r²SCAN puts Cu's and Ag's filled d levels too high, so such a compound's gap is typically 0.6 to 1.1 eV too narrow, and can close."], "caution": "Some of these results are doubtful; see the notes after them.", "values": {"plasma_frequency_eV": 0.55, "rms_fermi_velocity_1e5_m_per_s": 2.9, "resistivity_times_mean_free_path_1e-16_ohm_m2": 477, "lowest_plasma_frequency_eV": 0.42, "highest_plasma_frequency_eV": 0.74, "resistivity_times_mean_free_path_along_best_axis_1e-16_ohm_m2": 285, "resistivity_times_mean_free_path_along_worst_axis_1e-16_ohm_m2": 759}, "structure": {"cell": {"a": 3.541, "b": 14.707, "c": 8.212}, "sites": [["Ag", "4a", 0, 0, 0], ["Ta", "4c", 0, 0.2624, 0.25], ["Se", "4c", 0, 0.898, 0.25], ["Se", "8f", 0, 0.3288, 0.5696]], "relaxed_in": "r²SCAN", "starting_structure": "a guess, made by putting other elements into another crystal's structure, and relaxing or resizing it with learned potentials"}, "ground_state": {"method": "r²SCAN", "program": "dft", "energy_above_hull_meV_per_atom": 40, "magnetic_order": "none"}, "notes_on_the_results": {"notes": ["The plasma frequency is 0.74 eV along c, 0.43 along a and 0.42 along b, with a root mean square of 0.55. On their own k-mesh, these sums have 0.030 states per eV and atom at the Fermi level.", "The resistivity times λ is 285 × 10⁻¹⁶ Ω m² along c, 684 along a and 759 along b, with a harmonic mean of 477.", "In this method it has few carriers, whose number rests on a slight overlap of the bands, so these figures are only rough."]}, "run_times": {"this_property": ["r²SCAN single point with band energies, 5 runs (10 atoms, 240 k-points): from 11 s (bands at 81 k-points) to 19 s (bands at 320 k-points) on 16 vCPUs (AMD EPYC), summing to 78 s.", "BoltzTraP2, band interpolation and Boltzmann transport, 3 runs (10 atoms, 5 bands): from 2 s (81 irreducible k-points) to 4 s (430 irreducible k-points) on 4 vCPUs (AMD EPYC), summing to 9 s.", "Together these used 21 vCPU-minutes."]}}